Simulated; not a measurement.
{"formula": "Y2SiS5", "space_group": "P2_1/c", "property": "elastic stiffness", "method": {"name": "r²SCAN, from the stresses under strains of about 1% with the atoms relaxed, at 0 K", "program": "dft", "known_error": "In our tests of r²SCAN on semiconductors and insulators without moments, the bulk modulus was typically 6% from the measured one (167 crystals), and the shear modulus 4%, mostly too high (57)."}, "notes": ["The constants are the independent ones, in Voigt's notation, with x along a and y in the plane of a and b.", "The first three moduli are a polycrystal's, as Hill's means of Reuss's and Voigt's bounds, and they give the sound speeds and the Debye temperature. The hydrostatic bulk modulus is a single crystal's, in the limit of zero pressure. The minimum conductivity is Cahill's estimate of what vibrations alone would carry in the same solid fully disordered, at high temperature, and isn't the crystal's.", "An elastically stable crystal can still have unstable vibrations.", "The remaining notes are on the crystal's structure and ground state.", "The gap in r²SCAN is typically 20 to 30% too narrow, by our tests."], "values": {"bulk_modulus_GPa": 69.2, "shear_modulus_GPa": 32.2, "young_modulus_GPa": 83.6, "poisson_ratio": 0.3, "elastically_stable": true, "elastic_constants_GPa": {"C11": 102, "C12": 61.7, "C13": 41.5, "C22": 127, "C23": 37.8, "C33": 116, "C44": 30.8, "C55": 31.4, "C66": 39.0, "C15": -11.0, "C25": 8.6, "C35": 1.9, "C46": 1.2}, "density_g_per_cm3": 3.6, "hydrostatic_bulk_modulus_GPa": 68.9, "bulk_modulus_bounds_GPa": [68.9, 69.6], "shear_modulus_bounds_GPa": [30.5, 33.8], "universal_anisotropy_index": 0.55, "bulk_over_shear_modulus": 2.15, "young_moduli_along_x_y_z_GPa": [59.6, 80.7, 96.6], "linear_compressibilities_along_x_y_z_per_TPa": [5.49, 3.54, 5.5], "longitudinal_sound_speed_km_per_s": 5.58, "transverse_sound_speed_km_per_s": 2.99, "mean_sound_speed_km_per_s": 3.34, "debye_temperature_K": 360, "minimum_lattice_thermal_conductivity_W_per_m_K": 0.84}, "structure": {"cell": {"a": 7.377, "b": 12.224, "c": 7.635, "beta": 101.42}, "sites": [["Y", "4e", 0.1607, 0.1663, 0.1316], ["Y", "4e", 0.238, 0.5922, 0.042], ["Si", "4e", 0.3346, 0.6158, 0.594], ["S", "4e", 0.1317, 0.7061, 0.6985], ["S", "4e", 0.1342, 0.1204, 0.499], ["S", "4e", 0.1686, 0.5288, 0.3805], ["S", "4e", 0.4197, 0.008, 0.2831], ["S", "4e", 0.4652, 0.2292, 0.9498]], "relaxed_in": "r²SCAN", "starting_structure": "a guess, made by putting other elements into another crystal's structure, and relaxing or resizing it with learned potentials"}, "ground_state": {"method": "r²SCAN", "program": "dft", "energy_above_hull_meV_per_atom": 34, "magnetic_order": "none"}, "run_times": {"this_property": ["r²SCAN relaxation in a fixed cell for the elastic constants, 9 runs (32 atoms, 36 k-points): from 17 s (3 steps) to 62 s (5 steps) on 16 vCPUs, summing to 6.5 min."]}}